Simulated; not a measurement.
{"series": "Selective deposition: Ru(EtCp)₂ [bis(ethylcyclopentadienyl)ruthenium] on a layer of PhNMe₂ [N,N-dimethylaniline] on each surface", "what_changes": "the surface", "about": "These values are gathered from the members' own records, and the series may have further members that aren't given here. A pair of members is compared in the methods that have both. The methods disagree on it if two put it in opposite orders, each by more than any stated margin, and it's otherwise too close to tell if one is within that margin. Signs are counted likewise. A percentage is null where the mean size is within the margin. Agreement between methods doesn't show that they're right.", "quantities": [{"quantity": "the whole precursor's adsorption energy on the full layer, in eV", "methods_and_checks": ["Plane-wave PAW DFT on slabs in the DFT code. Learned potentials proposed the structures, r²SCAN+rVV10 converged them, and any other method is a single point on those. Energies have no zero-point terms. Each member has the fastest of its searched reactions, by transition-state theory at 250 °C and 10 Pa, so the sort can change along the series. A product can fall back until its by-product leaves, or until a further step uses it up, which is assumed to take a second. An H atom that splits off an arriving molecule on a metal is assumed not to return. The layer is one packing in a small periodic cell, on an ideal slab, and a missing molecule repeats in every cell. A real layer has a range of gaps, and boundaries and dirt, and can spread aside to make room. A co-reactant can also change it, as by hydrolysing a silane's remaining ligands. So these numbers don't say whether a real film grows. No barrier in a layer has been checked against a measurement. Forty cases on layers were searched again, from another seed and with twice the effort. In r²SCAN+rVV10, 76 bound states moved by 0.06 eV on average (5% of the binding), and three were lower by 0.2 to 0.9 eV. 126 reactions' tops moved by 0.15 eV (13% of their mean distance from the gas's level): 12 were lower by 0.2 to 1.3 eV, and 14 higher by 0.2 to 1.0. So the fastest rate at 250 °C moved over a hundredfold on 17 of 75 faces. Both searches share their potentials and their rules for sites, and can miss the same path. These are calculated steps on ideal slabs, and no forecast of whether or where a film grows, even where the methods agree. A rule that we built on such steps called 22 of 50 published cases of selective deposition rightly (44%), where always saying “no selectivity” gets 25."], "members": [{"member": "bare Ru(0001)", "r²SCAN+rVV10": -0.89, "rev-vdW-DF2": -0.73, "optB88-vdW": -0.98}]}, {"quantity": "the energy of the fastest reaction's top on the full layer, from the reactants, in eV"}, {"quantity": "the whole precursor's adsorption energy on the layer with one molecule missing, in eV", "methods_and_checks": ["Plane-wave PAW DFT on slabs in the DFT code. Learned potentials proposed the structures, r²SCAN+rVV10 converged them, and any other method is a single point on those. Energies have no zero-point terms. Each member has the fastest of its searched reactions, by transition-state theory at 250 °C and 10 Pa, so the sort can change along the series. A product can fall back until its by-product leaves, or until a further step uses it up, which is assumed to take a second. An H atom that splits off an arriving molecule on a metal is assumed not to return. The layer is one packing in a small periodic cell, on an ideal slab, and a missing molecule repeats in every cell. A real layer has a range of gaps, and boundaries and dirt, and can spread aside to make room. A co-reactant can also change it, as by hydrolysing a silane's remaining ligands. So these numbers don't say whether a real film grows. No barrier in a layer has been checked against a measurement. Forty cases on layers were searched again, from another seed and with twice the effort. In r²SCAN+rVV10, 76 bound states moved by 0.06 eV on average (5% of the binding), and three were lower by 0.2 to 0.9 eV. 126 reactions' tops moved by 0.15 eV (13% of their mean distance from the gas's level): 12 were lower by 0.2 to 1.3 eV, and 14 higher by 0.2 to 1.0. So the fastest rate at 250 °C moved over a hundredfold on 17 of 75 faces. Both searches share their potentials and their rules for sites, and can miss the same path. These are calculated steps on ideal slabs, and no forecast of whether or where a film grows, even where the methods agree. A rule that we built on such steps called 22 of 50 published cases of selective deposition rightly (44%), where always saying “no selectivity” gets 25."], "members": [{"member": "bare Ru(0001)", "r²SCAN+rVV10": -1.16, "rev-vdW-DF2": -0.88, "optB88-vdW": -1.12}]}, {"quantity": "the energy of the fastest reaction's top on the layer with one molecule missing, from the reactants, in eV"}]}